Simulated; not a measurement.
{"formula": "Ba7In(BO3)6", "space_group": "R-3", "property": "orbital make-up of the electronic states", "method": {"name": "r²SCAN, with Löwdin's projections of the states", "program": "our DFT code", "known_error": "In our tests on 61 crystals, our DFT code and VASP agreed within 0.05 eV on a centre and 1 point on a share nine times in ten, but another choice of orbitals often changes a share by 10 to 60% of itself, and typically moves a centre by 0.1 eV, or by 0.3 for an early metal's d and 0.7 for a metal's p."}, "notes": ["Our DFT code projects the states on free atoms' orbitals, made orthogonal by Löwdin's method, and our own script averages over energy, so counts and shares are approximate.", "A shell's centre is the mean energy of the middle 80% of its filled states, over all its element's atoms, and its marks are the means around their 10% and 90% points. Its count includes its share of the bonds, so a formally empty shell has one too.", "What a shell has below the lowest energy that is counted, as in the 2s bands of N, O and F, is left out, so its count can be short.", "Energies are from the Fermi level, and states are counted down to −12 eV, or −17 for Ba 5p and In 5s. A shell may have gaps between its marks, so its centre is a mean and needn't be a level. Weight in a distant band can pull a mark far out, and the centre too.", "Densities of states are of both spins, and are converged to about 5%, except beside narrow peaks and in dips. Those at the Fermi level are averaged over about 0.1 eV, so beside a steep edge they take in its tail.", "The rest of the states lies in shells that aren't named, such as most elements' outer s, or in no orbital, as between the atoms. Most metals' empty p shells aren't projected on, so their neighbours' counts and shares take in part of that weight.", "The empty d shell of Ba is projected on for the shares, and not for the counts.", "The d shell of Ba is wide enough to take in part of the neighbours' states, so its weight at the Fermi level can be too high.", "These states are calculated without spin–orbit coupling, which would split Ba 5p and In 5p.", "The remaining notes are on the crystal's structure and ground state.", "Without a U, r²SCAN can turn an insulating oxide or halide with moments into a metal.", "r²SCAN can give a metal moments that are too large, or that the real one lacks, and can choose the wrong order."], "caution": "The crystal's structure or ground state is in some doubt; see the notes after the results.", "structure": {"cell": {"a": 13.118, "c": 9.694}, "sites": [["Ba", "3a", 0, 0, 0], ["Ba", "18f", 0.0413, 0.4678, 0.3038], ["In", "3b", 0, 0, 0.5], ["B", "18f", 0.0576, 0.1954, 0.2505], ["O", "18f", 0.0034, 0.2531, 0.1973], ["O", "18f", 0.0387, 0.1593, 0.3881], ["O", "18f", 0.043, 0.867, 0.1714]], "relaxed_in": "r²SCAN", "starting_structure": "a guess, made by putting other elements into another crystal's structure, and relaxing or resizing it with learned potentials"}, "values": {"filled_shells": {"Ba 5p": {"electrons_per_atom": 5.9, "centre_eV": -10.5, "lower_mark_eV": -10.7, "upper_mark_eV": -9.2}, "In 5s": {"electrons_per_atom": 0.6, "centre_eV": -6.02, "lower_mark_eV": -6.9, "upper_mark_eV": -2.2}, "In 5p": {"electrons_per_atom": 0.8, "centre_eV": -4.43, "lower_mark_eV": -7.6, "upper_mark_eV": -1.7}, "B 2p": {"electrons_per_atom": 1.1, "centre_eV": -3.88, "lower_mark_eV": -5.7, "upper_mark_eV": -3.1}, "O 2p": {"electrons_per_atom": 5.1, "centre_eV": -2.34, "lower_mark_eV": -5.1, "upper_mark_eV": -0.5}}, "states_at_the_fermi_level_per_eV_per_atom": 0.38, "mean_states_per_eV_per_atom_in_ranges_from_the_fermi_level": {"−1.5 to 0 eV": 0.89, "−0.3 to 0 eV": 0.62, "0 to 0.3 eV": 0.097, "0 to 1.5 eV": 0.019}, "shares_at_the_fermi_level_percent": {"O 2p": 94, "Ba 5d": 3, "the rest": 3}, "states_at_the_fermi_level_per_eV_per_atom_of_its_element": {"Ba 5d": 0.045, "In 5s": 0.005, "In 5p": 0.01, "B 2p": 0.003, "O 2p": 0.64}}, "ground_state": {"method": "r²SCAN", "program": "our DFT code", "energy_above_hull_meV_per_atom": 8, "magnetic_order": "ferromagnetic", "kind_of_order_is_decided_in_this_method": false}, "notes_on_the_results": {"notes": ["Within 1.5 eV of the Fermi level the density of states, per eV and atom and averaged over about 0.1 eV, is highest (1.69) at −1.15 eV. It stays above half of that from −1.78 to −0.88 eV, which reaches beyond those 1.5 eV. Within 1.5 eV of the Fermi level it is lowest (0.000) at the upper end of that range.", "The remaining notes are on the crystal's structure and ground state.", "The magnetic order is undecided, since no order with opposed spins was tried.", "The ground state's Fermi level lies less than 0.1 eV below a gap of about 4.5 eV, with 1 hole between them for every 32 atoms. A functional without exact exchange, or a high symmetry, can spread out a carrier that the real crystal traps."]}, "run_times": {"this_property": ["Our DFT code, r²SCAN single point with density of states, 2 runs (32 atoms, 5×5×5 k-mesh, 9×9×9 k-mesh for the density of states, spin-polarised): 2.7 to 3.4 min each on 16 vCPUs (AMD EPYC).", "Of these, the runs added for the analysis of the shells (methods run: r²SCAN) used 55 vCPU-minutes.", "Of these, the runs added for the analysis of the Fermi level (methods run: r²SCAN) used 44 vCPU-minutes.", "A calculation may also rest on runs that weren't added for it."]}}